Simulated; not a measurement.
{"formula": "K3NiH5", "space_group": "P4/mbm", "property": "orbital make-up of the electronic states", "method": {"name": "r²SCAN, with Löwdin's projections of the states", "program": "our DFT code", "known_error": "In our tests on 61 crystals, our DFT code and VASP agreed within 0.05 eV on a centre and 1 point on a share nine times in ten, but another choice of orbitals often changes a share by 10 to 60% of itself, and typically moves a centre by 0.1 eV, or by 0.3 for an early metal's d and 0.7 for a metal's p."}, "notes": ["Our DFT code projects the states on free atoms' orbitals, made orthogonal by Löwdin's method, and our own script averages over energy, so counts and shares are approximate.", "A shell's centre is the mean energy of the middle 80% of its filled states, over all its element's atoms, and its marks are the means around their 10% and 90% points. Its count includes its share of the bonds, so a formally empty shell has one too.", "Energies are from the valence-band top, and states are counted down to −12 eV, or −17 for K 3p. A shell may have gaps between its marks, so its centre is a mean and needn't be a level. Weight in a distant band can pull a mark far out, and the centre too.", "The shares of the highest filled and the lowest empty state are means over any states that are degenerate with them. Those within 0.3 eV can differ, since a flatter band nearby can outweigh that state.", "The remaining notes are on the crystal's structure and ground state.", "The gap in r²SCAN is typically 20 to 30% too narrow, by our tests."], "caution": "Some of these results are doubtful; see the notes after them.", "values": {"filled_shells": {"K 3p": {"electrons_per_atom": 6.0, "centre_eV": -13.99, "lower_mark_eV": -14.2, "upper_mark_eV": -13.7}, "Ni 3d": {"electrons_per_atom": 8.9, "centre_eV": -0.69, "lower_mark_eV": -3.0, "upper_mark_eV": 0.0}, "H 1s": {"electrons_per_atom": 1.4, "centre_eV": -2.7, "lower_mark_eV": -5.2, "upper_mark_eV": -1.4}}, "shares_within_0.3_eV_of_the_valence_band_top_percent": {"Ni 3d": 88, "H 1s": 1, "the rest": 10}, "shares_within_0.3_eV_of_the_conduction_band_bottom_percent": {"H 1s": 25, "Ni 3d": 19, "the rest": 56}, "shares_of_the_highest_filled_state_percent": {"Ni 3d": 88, "H 1s": 1, "the rest": 11}, "shares_of_the_lowest_empty_state_percent": {"Ni 3d": 31, "H 1s": 31, "the rest": 37}}, "structure": {"cell": {"a": 7.233, "c": 5.64}, "sites": [["K", "2a", 0, 0, 0], ["K", "4h", 0.1823, 0.6823, 0.5], ["Ni", "2d", 0, 0.5, 0], ["H", "2b", 0, 0, 0.5], ["H", "8k", 0.3937, 0.8937, 0.1895]], "relaxed_in": "r²SCAN", "starting_structure": "a guess, made by putting other elements into another crystal's structure, and relaxing or resizing it with learned potentials"}, "ground_state": {"method": "r²SCAN", "program": "our DFT code", "energy_above_hull_meV_per_atom": 9, "magnetic_order": "none"}, "notes_on_the_results": {"notes": ["The highest energy at which K 3p holds most of the states is −13.64 eV, and the next band begins 7.80 eV above that.", "The rest of the states lies in shells that aren't named, such as most elements' outer s, or in no orbital, as between the atoms. At the conduction-band bottom it is so large that the named shells are a poor description. Most metals' empty p shells aren't projected on, so their neighbours' counts and shares take in part of that weight."]}, "run_times": {"this_property": ["Our DFT code, r²SCAN single point with density of states (18 atoms, 80 k-points, 640-point k-mesh for the density of states): 19 s on 16 vCPUs (Intel Xeon)."]}}